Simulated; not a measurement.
{"material": "P4/nmm BiOF(001) on R-3m MgCN₂(01-12)", "family": "junctions of semiconductors and insulators", "design": {"substrate": "MgCN2", "film": "BiOF", "fit": 1}, "method": "One abrupt interface between two stoichiometric slabs in vacuum, at 0 K, with the film strained to the substrate. Indices are on the axes of each space group's standard setting. Each crystal was relaxed beforehand in r²SCAN+rVV10 in VASP. The learned potential PET-MAD ranked its faces and endings, and with D3 chose the arrangement, and but for magnetic metals and some other magnets set the film's thinning and inner displacements and each slab's far face, which DFT holds as they are. r²SCAN+rVV10 in our DFT code (PAW, 480 eV, dipole correction) relaxed up to 6 Å on each side of the interface, and the same atoms of each slab alone, for up to three pairs of endings. The values are those of the pair with the highest work of separation less the cost of its two cuts, which is the potential's less what the bare slabs gain in DFT. Band edges are those of the unstrained bulk crystals in HSE06, plus any spin–orbit shift, lined up by the atoms' potentials in each slab's middle, and followed to the interface along any field there. The spin–orbit shifts of BiOF are HSE06's own, on that build. They're how far the whole zone's edges move, against the mean potential, when the coupling is turned on.", "check_against_measurements": {"summary": "The valence offsets were compared with published measurements on 103 pairs, whatever face was measured, and the conduction offsets on 40, many of them derived from measured gaps. They were 0.91 and 0.93 eV off (root mean square). Half of the valence offsets were within 0.38 eV, but 19 missed by over 1 eV, and the worst by 3.9 eV. Sorted afterwards, those with a face that is said to be made neutral by a partly filled plane, or with a warning of a field, did no better than predicting no change, and those with a gap of over 6 eV were about 1.2 eV off. The work and the dipole are unchecked. About a fifth of the library was added after this comparison: most of its magnets, ordered alloys and semimetals, every crystal of over 24 atoms, and those with Pr, Nd or a noble gas.", "properties": {"valence offset": {"bar": "missed, with a mean error in a change of 0.92 eV, against a bar of 0.35 and 1.76 for predicting no change", "least_change_taken_as_resolved": "0.95 eV"}, "conduction offset": {"bar": "missed, with a mean error in a change of 0.70 eV, against a bar of 0.35 and 1.42 for predicting no change", "least_change_taken_as_resolved": "0.95 eV"}}}, "known_limit": "Our DFT code often warns that a k-mesh, which is shifted off Γ, lacks the crystal's symmetry. For 107 bulk crystals with that warning, the HSE06 gaps were within 0.1 eV of VASP's. Its effect on the slabs is untested.", "warnings": ["Nothing tests how far the two crystals would react in time, or whether this interface could be grown. Other faces, endings or oxygen contents can give very different values."], "caution": "Some of these results are doubtful; see the notes after them.", "substrate": {"formula": "MgCN2", "space_group": "R-3m", "lattice_lengths_A": [3.243, 3.243, 14.116], "face": "(01-12)", "cells_in_the_ending": 1, "outer_planes_before_relaxing": "N, MgC at 0.5 Å, N at 0.9 Å, N at 2.6 Å", "on_the_relaxed_bare_face": "each element's outermost atom lies at a depth of 0.0 Å for N, 0.3 Å for C and 0.5 Å for Mg", "hse06_gap_eV": 5.03, "r2scan_rvv10_gap_without_spin_orbit_coupling_eV": 4.21, "spin_orbit_coupling_included": false, "bare_ionisation_energy_eV": 6.16, "bare_electron_affinity_eV": 1.13}, "film": {"formula": "BiOF", "space_group": "P4/nmm", "lattice_lengths_A": [3.729, 3.729, 6.179], "face": "(001)", "cells_in_the_ending": 1, "outer_planes_before_relaxing": "F, Bi at 0.8 Å, O₂ at 2.1 Å", "on_the_relaxed_bare_face": "each element's outermost atom lies at a depth of 0.0 Å for F, 0.8 Å for Bi and 2.1 Å for O", "note": "The lattice lengths are the unstrained crystal's, and the bare levels the strained film's.", "hse06_gap_eV": 4.09, "r2scan_rvv10_gap_without_spin_orbit_coupling_eV": 3.78, "spin_orbit_coupling_included": true, "bare_ionisation_energy_eV": 7.48, "bare_electron_affinity_eV": 3.4}, "fit": "6 cells of BiOF(001) on 5 of MgCN₂(01-12), with [120] along [4-3-11], in 82.1 Å² and 248 atoms; the film is strained by +1.2% and −2.8% in the plane and +1.2% along its normal", "values": {"valence_offset_eV": -1.9, "conduction_offset_eV": -2.84, "work_of_separation_J_per_m2": 0.58, "shortest_distance_across_A": 2.05, "interface_dipole_eV": -0.57, "alignment": "staggered (type II), with the lower conduction edge in BiOF and the higher valence edge in MgCN₂"}, "standard_errors": {}, "definitions": {"valence_offset_eV": "The film's valence edge less the substrate's.", "conduction_offset_eV": "The film's conduction edge less the substrate's.", "work_of_separation_J_per_m2": "The energy to part the interface into two relaxed slabs, with the film still strained.", "shortest_distance_across_A": "The shortest distance between an atom of the substrate and one of the film.", "interface_dipole_eV": "How far joining raises the film's levels against the substrate's, from where a common vacuum level puts them."}, "search": ["the learned potential PET-MAD, with D3's dispersion, relaxed 32 placings, and has a work of separation of 0.59 J/m² for this one", "MgCN₂ ends, before relaxing and in one cell of its face, in N, MgC at 0.5 Å, N at 0.9 Å, N at 2.6 Å", "BiOF ends, before relaxing and in one cell of its face, in F, Bi at 0.8 Å, O₂ at 2.1 Å"], "other_endings": [], "bonding": "shortest distance across 2.05 Å (F–Mg, the film's atom first); contacts within 1.17 times their covalent radii and 0.7 Å of both atoms' shortest: F–Mg 4.9 per nm² at 2.05–2.18 Å", "structure": {"cell_A": [[-6.486, 5.064, 0.0], [-3.243, -10.128, 0.0], [0.0, 0.0, 50.4]], "symbols": "N Mg C N N Mg C N N Mg C N N Mg C N N Mg C N N Mg C N N Mg C N N Mg C N N Mg C N N Mg C N N Mg C N N Mg C N N Mg C N N Mg C N N Mg C N N Mg C N N Mg C N N Mg C N N Mg C N N Mg C N N Mg C N N Mg C N N Mg C N N Mg C N N Mg C N N Mg C N N Mg C N N Mg C N N Mg C N N Mg C N N Mg C N N Mg C N N Mg C N N Mg C N N Mg C N F Bi O O Bi F F Bi O O Bi F F Bi O O Bi F F Bi O O Bi F F Bi O O Bi F F Bi O O Bi F F Bi O O Bi F F Bi O O Bi F F Bi O O Bi F F Bi O O Bi F F Bi O O Bi F F Bi O O Bi F F Bi O O Bi F F Bi O O Bi F F Bi O O Bi F F Bi O O Bi F F Bi O O Bi F F Bi O O Bi F", "substrate_atoms": 140, "positions_from_the_learned_potential_A": [[-4.87, -2.59, 7.62], [-3.24, -1.28, 8.06], [-4.86, -3.75, 7.95], [-4.86, -4.93, 8.32], [-3.24, -1.51, 10.2], [-4.87, -0.12, 10.56], [-6.49, -2.65, 10.61], [-6.49, -3.8, 11.02], [-4.86, -0.48, 12.74], [-6.49, -4.15, 13.19], [-4.86, -1.62, 13.19], [-4.86, -2.76, 13.65], [-3.24, -4.51, 15.35], [-4.86, -3.11, 15.8], [-3.24, -0.58, 15.8], [-6.49, -1.72, 16.26], [-4.86, -3.47, 17.96], [-6.49, -2.08, 18.41], [-4.86, -4.61, 18.41], [-4.86, -0.68, 18.86], [-3.23, -2.44, 20.56], [-4.86, -1.06, 20.99], [-6.49, -3.59, 21.02], [-6.49, -4.72, 21.49], [-4.93, -1.38, 23.14], [-6.46, -5.05, 23.65], [-4.89, -2.52, 23.59], [-4.84, -3.65, 24.05], [-4.87, 2.48, 7.62], [-6.49, -6.35, 8.06], [-4.86, 1.31, 7.95], [-4.86, 0.13, 8.32], [-6.49, -6.57, 10.2], [-8.11, -5.18, 10.56], [-6.49, 2.41, 10.61], [-6.49, 1.26, 11.02], [-8.11, -5.55, 12.74], [-6.49, 0.91, 13.19], [-4.86, 3.44, 13.19], [-4.86, 2.3, 13.65], [-3.24, 0.56, 15.35], [-4.86, 1.95, 15.8], [-6.49, -5.65, 15.8], [-6.49, 3.34, 16.26], [-4.86, 1.59, 17.96], [-6.49, 2.99, 18.41], [-4.86, 0.46, 18.41], [-8.11, -5.75, 18.86], [-6.49, -7.49, 20.6], [-8.11, -6.09, 21.09], [-6.49, 1.5, 20.95], [-6.49, 0.33, 21.32], [-4.89, 3.7, 23.36], [-6.47, 0.08, 23.39], [-4.88, 2.51, 23.65], [-4.87, 1.33, 23.93], [-1.62, -2.59, 7.62], [-6.49, 3.78, 8.06], [-1.62, -3.75, 7.95], [-1.62, -4.93, 8.32], [-6.49, 3.56, 10.2], [-1.62, -0.12, 10.56], [-3.24, -2.65, 10.61], [-3.24, -3.8, 11.02], [-1.62, -0.48, 12.74], [-3.24, -4.15, 13.19], [-1.62, -1.62, 13.19], [-1.62, -2.76, 13.65], [-6.49, 0.56, 15.35], [-1.62, -3.11, 15.8], [-6.49, 4.48, 15.8], [-3.24, -1.72, 16.26], [-1.62, -3.47, 17.96], [-3.24, -2.08, 18.41], [-1.62, -4.61, 18.41], [-1.62, -0.68, 18.86], [-6.48, 2.66, 20.59], [-1.63, -1.02, 21.04], [-3.22, -3.58, 21.01], [-3.21, -4.71, 21.46], [-1.65, -1.31, 23.21], [-3.16, -4.99, 23.65], [-1.56, -2.48, 23.57], [-1.48, -3.63, 23.94], [-4.87, -7.65, 7.62], [-3.24, -6.35, 8.06], [-4.86, -8.81, 7.95], [-1.62, 0.13, 8.32], [-3.24, -6.57, 10.2], [-4.87, -5.18, 10.56], [-3.24, 2.41, 10.61], [-3.24, 1.26, 11.02], [-4.86, -5.55, 12.74], [-3.24, 0.91, 13.19], [-4.86, -6.69, 13.19], [-4.86, -7.82, 13.65], [-3.24, -9.57, 15.35], [-4.86, -8.18, 15.8], [-3.24, -5.65, 15.8], [-6.49, -6.79, 16.26], [-4.86, -8.53, 17.96], [-6.49, -7.14, 18.41], [-1.62, 0.46, 18.41], [-4.86, -5.75, 18.86], [-3.24, -7.5, 20.57], [-4.85, -6.1, 21.06], [-3.25, 1.49, 21.02], [-3.26, 0.35, 21.43], [-4.78, -6.39, 23.21], [-3.3, -0.02, 23.62], [-4.92, -7.54, 23.64], [-5.04, -8.66, 24.08], [-8.11, -2.59, 7.62], [-6.49, -1.28, 8.06], [-8.11, -3.75, 7.95], [-8.11, -4.93, 8.32], [-6.49, -1.51, 10.2], [-8.11, -0.12, 10.56], [-3.24, -7.72, 10.61], [-3.24, -8.87, 11.02], [-8.11, -0.48, 12.74], [-3.24, -9.22, 13.19], [-8.11, -1.62, 13.19], [-8.11, -2.76, 13.65], [-6.49, -4.51, 15.35], [-8.11, -3.11, 15.8], [-6.49, -0.58, 15.8], [-3.24, -6.79, 16.26], [-8.11, -3.47, 17.96], [-3.24, -7.14, 18.41], [-8.11, -4.61, 18.41], [-8.11, -0.68, 18.86], [-6.49, -2.46, 20.56], [-8.12, -1.07, 21.03], [-3.25, -8.64, 21.03], [-3.25, -9.77, 21.48], [-8.05, -1.35, 23.28], [-3.33, -10.03, 23.68], [-8.1, -2.53, 23.64], [-8.16, -3.69, 23.98], [-6.51, -0.06, 42.78], [-5.6, 2.14, 41.95], [-4.81, 0.55, 40.65], [-7.25, 1.4, 40.62], [-6.43, -0.3, 39.34], [-5.63, 2.25, 38.47], [-6.44, -0.29, 36.56], [-5.62, 2.25, 35.71], [-4.82, 0.56, 34.41], [-7.25, 1.4, 34.39], [-6.44, -0.29, 33.09], [-5.62, 2.24, 32.24], [-6.4, -0.11, 30.3], [-5.65, 2.16, 29.48], [-4.79, 0.58, 28.1], [-7.27, 1.32, 28.13], [-6.45, -0.36, 26.89], [-5.66, 2.5, 26.26], [-8.13, -5.12, 42.78], [-7.22, -2.93, 41.95], [-6.43, -4.52, 40.65], [-8.88, -3.67, 40.62], [-8.05, -5.36, 39.34], [-7.25, -2.81, 38.47], [-8.06, -5.36, 36.56], [-7.24, -2.82, 35.71], [-6.44, -4.51, 34.41], [-8.87, -3.66, 34.39], [-8.06, -5.35, 33.09], [-7.24, -2.82, 32.24], [-8.0, -5.09, 30.34], [-7.25, -2.89, 29.5], [-6.41, -4.47, 28.22], [-8.89, -3.68, 28.18], [-8.11, -5.43, 26.89], [-7.0, -2.6, 26.17], [-3.27, -6.81, 42.78], [-2.35, -4.62, 41.95], [-8.06, -1.14, 40.65], [-4.01, -5.35, 40.62], [-3.19, -7.05, 39.34], [-2.38, -4.5, 38.47], [-3.19, -7.04, 36.56], [-2.38, -4.51, 35.71], [-8.06, -1.13, 34.41], [-4.01, -5.35, 34.39], [-3.2, -7.04, 33.09], [-2.38, -4.51, 32.24], [-3.22, -7.21, 30.29], [-2.43, -4.46, 29.44], [-8.1, -1.14, 28.1], [-4.05, -5.43, 28.05], [-3.16, -7.09, 26.84], [-2.93, -5.04, 25.69], [-4.89, -3.44, 42.78], [-3.97, -1.24, 41.95], [-3.19, -2.83, 40.65], [-5.63, -1.98, 40.62], [-4.81, -3.67, 39.34], [-4.01, -1.13, 38.47], [-4.81, -3.67, 36.56], [-4.0, -1.13, 35.71], [-3.2, -2.82, 34.41], [-5.63, -1.98, 34.39], [-4.82, -3.66, 33.09], [-4.0, -1.14, 32.24], [-4.79, -3.54, 30.3], [-3.96, -1.16, 29.42], [-3.19, -2.84, 28.14], [-5.59, -1.87, 28.17], [-4.9, -3.72, 26.74], [-3.56, -0.69, 25.62], [-1.65, -1.75, 42.78], [-0.73, 0.45, 41.95], [-6.43, 3.92, 40.65], [-2.39, -0.29, 40.62], [-1.57, -1.98, 39.34], [-0.76, 0.56, 38.47], [-1.57, -1.98, 36.56], [-0.76, 0.56, 35.71], [-6.44, 3.93, 34.41], [-2.38, -0.29, 34.39], [-1.57, -1.97, 33.09], [-0.76, 0.55, 32.24], [-1.6, -2.25, 30.32], [-0.81, 0.61, 29.46], [-6.49, 3.91, 28.27], [-2.38, -0.27, 28.02], [-1.5, -1.97, 26.81], [-0.47, -0.09, 25.74], [-3.27, 1.63, 42.78], [-5.6, -6.3, 41.95], [-4.81, -7.89, 40.65], [-4.01, 3.09, 40.62], [-3.19, 1.39, 39.34], [-5.63, -6.19, 38.47], [-3.19, 1.4, 36.56], [-5.62, -6.19, 35.71], [-4.82, -7.88, 34.41], [-4.01, 3.09, 34.39], [-3.2, 1.4, 33.09], [-5.62, -6.2, 32.24], [-3.18, 1.43, 30.28], [-5.61, -6.21, 29.44], [-4.84, -7.91, 28.11], [-7.23, -7.0, 28.2], [-3.26, 1.4, 26.77], [-5.96, -5.65, 25.68]], "relaxed_positions_A": [[-4.87, -2.59, 7.62], [-3.24, -1.28, 8.06], [-4.86, -3.75, 7.95], [-4.86, -4.93, 8.32], [-3.24, -1.51, 10.2], [-4.87, -0.12, 10.56], [-6.49, -2.65, 10.61], [-6.49, -3.8, 11.02], [-4.86, -0.48, 12.74], [-6.49, -4.15, 13.19], [-4.86, -1.62, 13.19], [-4.86, -2.76, 13.65], [-3.24, -4.51, 15.35], [-4.86, -3.11, 15.8], [-3.24, -0.58, 15.8], [-6.49, -1.72, 16.26], [-4.86, -3.47, 17.96], [-6.49, -2.08, 18.41], [-4.86, -4.61, 18.41], [-4.86, -0.68, 18.86], [-3.23, -2.42, 20.57], [-4.86, -1.05, 20.98], [-6.49, -3.58, 21.04], [-6.48, -4.71, 21.5], [-4.93, -1.36, 23.14], [-6.45, -5.03, 23.67], [-4.89, -2.49, 23.6], [-4.84, -3.62, 24.06], [-4.87, 2.48, 7.62], [-6.49, -6.35, 8.06], [-4.86, 1.31, 7.95], [-4.86, 0.13, 8.32], [-6.49, -6.57, 10.2], [-8.11, -5.18, 10.56], [-6.49, 2.41, 10.61], [-6.49, 1.26, 11.02], [-8.11, -5.55, 12.74], [-6.49, 0.91, 13.19], [-4.86, 3.44, 13.19], [-4.86, 2.3, 13.65], [-3.24, 0.56, 15.35], [-4.86, 1.95, 15.8], [-6.49, -5.65, 15.8], [-6.49, 3.34, 16.26], [-4.86, 1.59, 17.96], [-6.49, 2.99, 18.41], [-4.86, 0.46, 18.41], [-8.11, -5.75, 18.86], [-6.5, -7.47, 20.62], [-8.11, -6.07, 21.09], [-6.49, 1.52, 20.96], [-6.49, 0.35, 21.31], [-4.88, 3.74, 23.39], [-6.47, 0.11, 23.38], [-4.88, 2.54, 23.67], [-4.87, 1.35, 23.93], [-1.62, -2.59, 7.62], [-6.49, 3.78, 8.06], [-1.62, -3.75, 7.95], [-1.62, -4.93, 8.32], [-6.49, 3.56, 10.2], [-1.62, -0.12, 10.56], [-3.24, -2.65, 10.61], [-3.24, -3.8, 11.02], [-1.62, -0.48, 12.74], [-3.24, -4.15, 13.19], [-1.62, -1.62, 13.19], [-1.62, -2.76, 13.65], [-6.49, 0.56, 15.35], [-1.62, -3.11, 15.8], [-6.49, 4.48, 15.8], [-3.24, -1.72, 16.26], [-1.62, -3.47, 17.96], [-3.24, -2.08, 18.41], [-1.62, -4.61, 18.41], [-1.62, -0.68, 18.86], [-6.48, 2.68, 20.6], [-1.63, -1.0, 21.03], [-3.22, -3.56, 21.02], [-3.21, -4.7, 21.47], [-1.65, -1.28, 23.23], [-3.16, -4.96, 23.65], [-1.56, -2.46, 23.59], [-1.48, -3.61, 23.96], [-4.87, -7.65, 7.62], [-3.24, -6.35, 8.06], [-4.86, -8.81, 7.95], [-1.62, 0.13, 8.32], [-3.24, -6.57, 10.2], [-4.87, -5.18, 10.56], [-3.24, 2.41, 10.61], [-3.24, 1.26, 11.02], [-4.86, -5.55, 12.74], [-3.24, 0.91, 13.19], [-4.86, -6.69, 13.19], [-4.86, -7.82, 13.65], [-3.24, -9.57, 15.35], [-4.86, -8.18, 15.8], [-3.24, -5.65, 15.8], [-6.49, -6.79, 16.26], [-4.86, -8.53, 17.96], [-6.49, -7.14, 18.41], [-1.62, 0.46, 18.41], [-4.86, -5.75, 18.86], [-3.24, -7.49, 20.58], [-4.85, -6.09, 21.05], [-3.25, 1.51, 21.03], [-3.26, 0.35, 21.43], [-4.77, -6.37, 23.22], [-3.3, 0.0, 23.62], [-4.91, -7.51, 23.66], [-5.04, -8.64, 24.1], [-8.11, -2.59, 7.62], [-6.49, -1.28, 8.06], [-8.11, -3.75, 7.95], [-8.11, -4.93, 8.32], [-6.49, -1.51, 10.2], [-8.11, -0.12, 10.56], [-3.24, -7.72, 10.61], [-3.24, -8.87, 11.02], [-8.11, -0.48, 12.74], [-3.24, -9.22, 13.19], [-8.11, -1.62, 13.19], [-8.11, -2.76, 13.65], [-6.49, -4.51, 15.35], [-8.11, -3.11, 15.8], [-6.49, -0.58, 15.8], [-3.24, -6.79, 16.26], [-8.11, -3.47, 17.96], [-3.24, -7.14, 18.41], [-8.11, -4.61, 18.41], [-8.11, -0.68, 18.86], [-6.49, -2.45, 20.57], [-8.12, -1.05, 21.02], [-3.25, -8.62, 21.04], [-3.26, -9.75, 21.5], [-8.04, -1.32, 23.29], [-3.34, -10.0, 23.68], [-8.1, -2.51, 23.65], [-8.17, -3.67, 24.0], [-6.52, -0.06, 42.77], [-5.6, 2.14, 41.94], [-4.82, 0.55, 40.65], [-7.26, 1.4, 40.61], [-6.44, -0.3, 39.33], [-5.63, 2.25, 38.46], [-6.44, -0.29, 36.55], [-5.63, 2.25, 35.7], [-4.82, 0.56, 34.4], [-7.25, 1.4, 34.38], [-6.44, -0.28, 33.08], [-5.63, 2.24, 32.23], [-6.41, -0.16, 30.32], [-5.64, 2.18, 29.47], [-4.79, 0.58, 28.11], [-7.27, 1.33, 28.14], [-6.46, -0.35, 26.91], [-5.67, 2.49, 26.28], [-8.14, -5.12, 42.77], [-7.22, -2.93, 41.94], [-6.44, -4.51, 40.65], [-8.88, -3.66, 40.61], [-8.06, -5.36, 39.33], [-7.25, -2.81, 38.46], [-8.06, -5.36, 36.55], [-7.25, -2.82, 35.7], [-6.44, -4.51, 34.4], [-8.87, -3.66, 34.38], [-8.06, -5.35, 33.08], [-7.25, -2.82, 32.23], [-8.04, -5.14, 30.37], [-7.25, -2.86, 29.5], [-6.41, -4.46, 28.24], [-8.89, -3.69, 28.19], [-8.1, -5.41, 26.9], [-7.05, -2.63, 26.24], [-3.27, -6.81, 42.77], [-2.36, -4.61, 41.94], [-8.06, -1.14, 40.65], [-4.02, -5.35, 40.61], [-3.19, -7.05, 39.33], [-2.39, -4.5, 38.46], [-3.2, -7.04, 36.55], [-2.38, -4.5, 35.7], [-8.06, -1.13, 34.4], [-4.01, -5.35, 34.38], [-3.2, -7.04, 33.08], [-2.39, -4.51, 32.23], [-3.23, -7.18, 30.31], [-2.43, -4.47, 29.44], [-8.1, -1.14, 28.12], [-4.05, -5.43, 28.06], [-3.16, -7.09, 26.85], [-2.94, -5.03, 25.69], [-4.9, -3.43, 42.77], [-3.98, -1.24, 41.94], [-3.2, -2.83, 40.65], [-5.64, -1.98, 40.61], [-4.82, -3.67, 39.33], [-4.01, -1.13, 38.46], [-4.82, -3.67, 36.55], [-4.01, -1.13, 35.7], [-3.2, -2.82, 34.4], [-5.63, -1.97, 34.38], [-4.82, -3.66, 33.08], [-4.01, -1.13, 32.23], [-4.78, -3.51, 30.33], [-3.96, -1.16, 29.43], [-3.19, -2.83, 28.16], [-5.59, -1.87, 28.19], [-4.9, -3.71, 26.77], [-3.56, -0.68, 25.61], [-1.65, -1.75, 42.77], [-0.74, 0.45, 41.94], [-6.44, 3.93, 40.65], [-2.39, -0.29, 40.61], [-1.57, -1.98, 39.33], [-0.77, 0.56, 38.46], [-1.58, -1.98, 36.55], [-0.76, 0.56, 35.7], [-6.44, 3.93, 34.4], [-2.39, -0.29, 34.38], [-1.58, -1.97, 33.08], [-0.76, 0.55, 32.23], [-1.62, -2.19, 30.32], [-0.8, 0.59, 29.46], [-6.5, 3.9, 28.26], [-2.38, -0.27, 28.02], [-1.5, -1.97, 26.81], [-0.46, -0.09, 25.74], [-3.27, 1.63, 42.77], [-5.6, -6.3, 41.94], [-4.82, -7.89, 40.65], [-4.02, 3.09, 40.61], [-3.19, 1.39, 39.33], [-5.63, -6.19, 38.46], [-3.2, 1.4, 36.55], [-5.63, -6.19, 35.7], [-4.82, -7.88, 34.4], [-4.01, 3.09, 34.38], [-3.2, 1.4, 33.08], [-5.63, -6.2, 32.23], [-3.2, 1.46, 30.31], [-5.61, -6.22, 29.46], [-4.84, -7.9, 28.13], [-7.23, -6.99, 28.21], [-3.26, 1.41, 26.78], [-5.96, -5.64, 25.69]], "largest_force_eV_per_A": 0.113}, "notes_on_the_results": {"warnings": ["The comparison with measurements had no search of the whole zone, and took every spin–orbit shift from r²SCAN, so it doesn't test how the edges of BiOF are found here."]}, "run_times": ["structure search with the learned potential PET-MAD and D3 (248 atoms): 1,111 s on 16 vCPUs (AMD EPYC).", "r²SCAN+rVV10 potentials and edges of a bulk crystal in our DFT code, 2 runs (4 to 6 atoms): 4 s each on 16 vCPUs (AMD EPYC).", "HSE06 band edges of a bulk crystal in our DFT code, 2 runs (4 to 6 atoms): 6 s each on 16 vCPUs (AMD EPYC).", "r²SCAN+rVV10 relaxation of a slab in our DFT code, 3 runs (108 to 248 atoms): 50 to 690 s each on 16 vCPUs (AMD EPYC).", "r²SCAN+rVV10 single point of a slab in our DFT code, 3 runs (108 to 248 atoms): 39 to 221 s each on 16 vCPUs (AMD EPYC).", "HSE06 band edges of MgCN₂, at listed points and over the zone, in our DFT code (4 atoms): 9 s on 16 vCPUs (AMD EPYC).", "HSE06 band edges of BiOF, at listed points and over the zone, in our DFT code (6 atoms): 12 s on 16 vCPUs (AMD EPYC).", "HSE06 band edges of BiOF over the zone, without and with spin–orbit coupling, each started from r²SCAN, in our DFT code (6 atoms): 38 s on 16 vCPUs (Intel Xeon)."]}